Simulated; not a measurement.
{"material": "Fm-3m NdSb(100) on Cmcm YBO₃(100)", "family": "metals on semiconductors and insulators", "design": {"substrate": "YBO3", "film": "NdSb", "fit": 1}, "method": "One abrupt interface between two stoichiometric slabs in vacuum, at 0 K, with the film strained to the substrate. Indices are on the axes of each space group's standard setting. Each crystal was relaxed beforehand in r²SCAN+rVV10 in VASP. The learned potential PET-MAD ranked its faces and endings, and with D3 chose the arrangement, and but for magnetic metals and some other magnets set the film's thinning and inner displacements and each slab's far face, which DFT holds as they are. r²SCAN+rVV10 in our DFT code (PAW, 480 eV, dipole correction) relaxed up to 6 Å on each side of the interface, and the same atoms of each slab alone, for up to three pairs of endings. The values are those of the pair with the highest work of separation less the cost of its two cuts, which is the potential's less what the bare slabs gain in DFT. Band edges are those of the unstrained bulk crystals in HSE06, plus any spin–orbit shift from r²SCAN in VASP, lined up by the atoms' potentials in each slab's middle, and followed to the interface along any field there.", "check_against_measurements": {"summary": "The barriers were compared with published measurements on 249 pairs, whatever face was measured and with a pair's two barriers related by its measured gap, and were 0.45 eV off for electrons and 0.53 for holes (root mean square), with the largest misses on wide gaps. Their differences between two substrates under one metal beat predicting none, though for electrons only narrowly without the gaps of over 5 eV, but those between two metals on one substrate didn't: they were 0.44 eV off against 0.38, though 70% of those measured at 0.2 eV or more had the right sign. The works were compared with those of 62 pairs, mostly from liquid drops on ceramics or glass and then raised by 28% (the median by which the solid metals' calculated surface energies exceed their liquids' measured surface tensions), and were 0.76 J/m² too high on average, most of all on nitrides, SiC and diamond, and their differences were worse than predicting none (1.04 against 0.54 J/m²). The dipole is unchecked. Where two metals' barriers were calculated to differ by 0.65 eV or more, the measured difference was typically a third of that, so a ranking of metals is the calculation's, and may not hold in real contacts. The 25 electron barriers that were calculated at 0.6 eV or less, with 1.5 eV or more for holes, were 0.5 eV too low on average. About a fifth of the library was added after this comparison: most of its magnets, ordered alloys and semimetals, every crystal of over 24 atoms, and those with Pr, Nd or a noble gas. Eleven electron barriers with those metals, seven of them Cr's, were then 0.77 eV off, or 0.43 without Cr on BN, which was 2.2 eV too low. Three more were stopped unfinished.", "properties": {"electron barrier": {"bar": "missed, with an error in a change of substrate of 0.63 eV, against a bar of 0.40 and 1.31 for predicting no change", "least_change_taken_as_resolved": "0.65 eV"}, "hole barrier": {"bar": "missed, with an error in a change of substrate of 0.80 eV, against a bar of 0.40 and 1.71 for predicting no change", "least_change_taken_as_resolved": "0.8 eV"}}, "failed": {"a barrier's change between two metals on one substrate": "an error of 0.44 eV, against a bar of 0.40 and 0.38 for predicting no change", "work of separation": "an error in a change of 1.04 J/m², against a bar of 0.45 and 0.54 for predicting no change"}}, "known_limit": "Against measurements of liquid metals on crystals with a gap, this method's works of separation did worse than predicting no change. They are those of ideal, clean faces, and can be many times the measured ones, above all on diamond, SiC and nitrides. Our DFT code often warns that a k-mesh, which is shifted off Γ, lacks the crystal's symmetry. For 107 bulk crystals with that warning, the HSE06 gaps were within 0.1 eV of VASP's. Its effect on the slabs is untested.", "warnings": ["The 4f electrons of Nd are held in the core, as for a trivalent atom, by pslibrary's PAW files with an added f projector that was set by agreement with VASP.", "Only those faces of YBO₃ that have small cells were tried, so it may have one of lower energy.", "Nothing tests how far the two crystals would react in time, or whether this interface could be grown. Other faces, endings or oxygen contents can give very different values."], "caution": "Some of these results are doubtful; see the notes after them.", "substrate": {"formula": "YBO3", "space_group": "Cmcm", "lattice_lengths_A": [11.308, 6.519, 8.816], "face": "(100)", "cells_in_the_ending": 1, "outer_planes_before_relaxing": "Y₂O₄, B₂O₂ at 0.7 Å, Y₂B₂O₆ at 2.0 Å", "on_the_relaxed_bare_face": "each element's outermost atom lies at a depth of 0.0 Å for O, 0.3 Å for Y and 0.6 Å for B", "hse06_gap_eV": 7.12, "r2scan_rvv10_gap_without_spin_orbit_coupling_eV": 5.88, "spin_orbit_coupling_included": true, "bare_ionisation_energy_eV": 7.08, "bare_electron_affinity_eV": -0.04}, "film": {"formula": "NdSb", "space_group": "Fm-3m", "lattice_lengths_A": [6.386, 6.386, 6.386], "face": "(100)", "cells_in_the_ending": 1, "outer_planes_before_relaxing": "NdSb, NdSb at 3.2 Å", "on_the_relaxed_bare_face": "each element's outermost atom lies at a depth of 0.0 Å for Sb and 0.2 Å for Nd", "note": "The lattice lengths are the unstrained crystal's, and the bare levels the strained film's.", "bare_work_function_eV": 4.0}, "fit": "6 cells of NdSb(100) on 2 of YBO₃(100), with [011] along [001], in 114.9 Å² and 288 atoms; the film is strained by −2.4% and −3.8% in the plane and +0.5% along its normal", "values": {"electron_barrier_eV": 2.56, "hole_barrier_eV": 4.56, "work_of_separation_J_per_m2": 0.92, "shortest_distance_across_A": 2.51, "interface_dipole_eV": 1.48}, "standard_errors": {}, "definitions": {"electron_barrier_eV": "The substrate's conduction edge less the Fermi level.", "hole_barrier_eV": "The Fermi level less the substrate's valence edge.", "work_of_separation_J_per_m2": "The energy to part the interface into two relaxed slabs, with the film still strained.", "shortest_distance_across_A": "The shortest distance between an atom of the substrate and one of the film.", "interface_dipole_eV": "How far joining raises the film's levels against the substrate's, from where a common vacuum level puts them."}, "search": ["the learned potential PET-MAD, with D3's dispersion, relaxed 32 placings, and has a work of separation of 1.22 J/m² for this one", "YBO₃ ends, before relaxing and in one cell of its face, in Y₂O₄, B₂O₂ at 0.7 Å, Y₂B₂O₆ at 2.0 Å", "NdSb ends, before relaxing and in one cell of its face, in NdSb, NdSb at 3.2 Å", "the potential has no spin, and was given La in place of Nd"], "other_endings": [], "bonding": "shortest distance across 2.51 Å (Nd–O, the film's atom first); contacts within 1.17 times their covalent radii and 0.7 Å of both atoms' shortest: Nd–O 7.0 per nm² at 2.51–2.89 Å, Nd–B 3.5 per nm² at 2.94–3.20 Å, Sb–Y 3.5 per nm² at 3.09–3.10 Å", "structure": {"cell_A": [[0.0, 8.816, 0.0], [-13.038, 0.0, 0.0], [0.0, 0.0, 48.0]], "symbols": "O O O O Y Y B B O O Y Y B B O O O O O O O O B B Y Y O O O O O O O O Y Y B B O O Y Y B B O O O O O O O O B B Y Y O O O O O O O O Y Y B B O O Y Y B B O O O O O O O O B B Y Y O O O O O O O O Y Y B B O O Y Y B B O O O O O O O O B B Y Y O O O O O O O O Y Y B B O O Y Y B B O O O O O O O O B B Y Y O O O O O O O O Y Y B B O O Y Y B B O O O O O O O O B B Y Y O O O O O O O O Y Y B B O O Y Y B B O O O O O O O O B B Y Y O O O O O O O O Y Y B B O O Y Y B B O O O O O O O O B B Y Y O O O O Nd Sb Nd Sb Nd Sb Nd Sb Nd Sb Nd Sb Nd Sb Nd Sb Nd Sb Nd Sb Nd Sb Nd Sb Nd Sb Nd Sb Nd Sb Nd Sb Nd Sb Nd Sb Nd Sb Nd Sb Nd Sb Nd Sb Nd Sb Nd Sb", "substrate_atoms": 240, "positions_from_the_learned_potential_A": [[-2.04, 5.33, 7.05], [-2.04, 7.89, 7.05], [-4.48, 3.49, 7.06], [-4.48, 0.92, 7.06], [-6.52, 0.0, 7.38], [-6.52, 4.41, 7.38], [-4.73, 2.2, 7.62], [-1.79, 6.61, 7.62], [-6.3, 2.2, 7.8], [-0.22, 6.61, 7.8], [-3.26, 0.0, 8.85], [-3.26, 4.41, 8.85], [-5.99, 6.61, 9.09], [-0.53, 2.2, 9.09], [-2.46, 6.61, 9.0], [-4.06, 2.2, 9.0], [-5.3, 7.89, 9.09], [-1.22, 0.93, 9.09], [-1.22, 3.49, 9.09], [-5.3, 5.34, 9.09], [-0.36, 6.61, 10.27], [-6.16, 2.2, 10.27], [-1.88, 6.61, 10.39], [-4.64, 2.2, 10.39], [-6.52, 8.82, 11.01], [-6.52, 4.41, 11.01], [-4.29, 3.45, 11.02], [-4.29, 0.96, 11.02], [-2.22, 5.37, 11.02], [-2.22, 7.85, 11.02], [-5.49, 5.36, 12.72], [-5.49, 7.86, 12.72], [-1.03, 3.45, 12.72], [-1.03, 0.95, 12.72], [-3.26, 0.0, 12.77], [-3.26, 4.41, 12.77], [-1.39, 2.2, 13.33], [-5.13, 6.61, 13.33], [-2.89, 2.2, 13.47], [-3.63, 6.61, 13.47], [-6.52, 0.0, 14.7], [-6.52, 4.41, 14.7], [-2.76, 6.61, 14.7], [-3.76, 2.2, 14.7], [-5.75, 6.61, 14.7], [-0.77, 2.2, 14.7], [-2.05, 7.88, 14.7], [-4.47, 0.94, 14.7], [-4.47, 3.47, 14.7], [-2.05, 5.34, 14.7], [-3.63, 6.61, 15.93], [-2.89, 2.2, 15.93], [-5.13, 6.61, 16.07], [-1.39, 2.2, 16.07], [-3.26, 0.0, 16.63], [-3.26, 4.41, 16.63], [-1.03, 3.45, 16.68], [-1.03, 0.95, 16.68], [-5.49, 5.36, 16.68], [-5.49, 7.86, 16.68], [-2.23, 5.36, 18.37], [-2.23, 7.86, 18.37], [-4.29, 3.45, 18.37], [-4.29, 0.95, 18.37], [-6.52, 0.0, 18.43], [-6.52, 4.41, 18.43], [-4.65, 2.2, 18.99], [-1.87, 6.61, 18.99], [-6.15, 2.2, 19.12], [-0.37, 6.61, 19.12], [-3.26, 0.0, 20.35], [-3.26, 4.41, 20.35], [-6.02, 6.61, 20.35], [-0.5, 2.2, 20.35], [-2.49, 6.61, 20.35], [-4.03, 2.2, 20.35], [-5.31, 7.88, 20.35], [-1.21, 0.94, 20.35], [-1.21, 3.47, 20.35], [-5.31, 5.34, 20.35], [-0.37, 6.61, 21.58], [-6.15, 2.2, 21.58], [-1.87, 6.61, 21.72], [-4.65, 2.2, 21.72], [-6.52, 0.0, 22.28], [-6.52, 4.41, 22.28], [-4.29, 3.45, 22.34], [-4.29, 0.95, 22.34], [-2.23, 5.36, 22.34], [-2.23, 7.86, 22.34], [-5.53, 5.36, 24.14], [-5.52, 7.86, 24.14], [-1.08, 3.46, 24.0], [-1.08, 0.95, 24.0], [-3.29, 8.8, 24.03], [-3.29, 4.42, 24.03], [-1.43, 2.2, 24.6], [-5.15, 6.61, 24.73], [-2.94, 2.2, 24.79], [-3.63, 6.61, 24.81], [-6.52, 0.0, 26.2], [-6.52, 4.41, 26.2], [-2.72, 6.61, 25.98], [-3.77, 2.2, 26.02], [-5.7, 6.61, 26.17], [-0.77, 2.2, 25.94], [-2.03, 7.9, 25.97], [-4.46, 0.93, 26.09], [-4.46, 3.48, 26.09], [-2.02, 5.33, 25.97], [-3.44, 6.61, 27.27], [-2.87, 2.2, 27.25], [-4.97, 6.61, 27.47], [-1.33, 2.2, 27.3], [-3.13, 0.01, 27.8], [-3.13, 4.4, 27.8], [-0.94, 3.41, 27.95], [-0.95, 0.99, 27.95], [-5.21, 5.37, 28.15], [-5.21, 7.85, 28.16], [-8.56, 5.33, 7.05], [-8.56, 7.89, 7.05], [-11.0, 3.49, 7.06], [-11.0, 0.92, 7.06], [-0.0, 0.0, 7.38], [-13.04, 4.41, 7.38], [-11.25, 2.2, 7.62], [-8.31, 6.61, 7.62], [-12.82, 2.2, 7.8], [-6.74, 6.61, 7.8], [-9.78, 0.0, 8.85], [-9.78, 4.41, 8.85], [-12.51, 6.61, 9.09], [-7.05, 2.2, 9.09], [-8.98, 6.61, 9.0], [-10.58, 2.2, 9.0], [-11.82, 7.89, 9.09], [-7.74, 0.93, 9.09], [-7.74, 3.49, 9.09], [-11.82, 5.34, 9.09], [-6.88, 6.61, 10.27], [-12.68, 2.2, 10.27], [-8.4, 6.61, 10.39], [-11.16, 2.2, 10.39], [-0.0, 8.82, 11.01], [-13.04, 4.41, 11.01], [-10.81, 3.45, 11.02], [-10.81, 0.96, 11.02], [-8.74, 5.37, 11.02], [-8.74, 7.85, 11.02], [-12.01, 5.36, 12.72], [-12.01, 7.86, 12.72], [-7.55, 3.45, 12.72], [-7.55, 0.95, 12.72], [-9.78, 0.0, 12.77], [-9.78, 4.41, 12.77], [-7.91, 2.2, 13.33], [-11.65, 6.61, 13.33], [-9.41, 2.2, 13.47], [-10.15, 6.61, 13.47], [-13.04, 0.0, 14.7], [-13.04, 4.41, 14.7], [-9.28, 6.61, 14.7], [-10.28, 2.2, 14.7], [-12.27, 6.61, 14.7], [-7.29, 2.2, 14.7], [-8.57, 7.88, 14.7], [-10.99, 0.94, 14.7], [-10.99, 3.47, 14.7], [-8.57, 5.34, 14.7], [-10.15, 6.61, 15.93], [-9.41, 2.2, 15.93], [-11.65, 6.61, 16.07], [-7.91, 2.2, 16.07], [-9.78, 0.0, 16.63], [-9.78, 4.41, 16.63], [-7.55, 3.45, 16.68], [-7.55, 0.95, 16.68], [-12.01, 5.36, 16.68], [-12.01, 7.86, 16.68], [-8.75, 5.36, 18.37], [-8.75, 7.86, 18.37], [-10.81, 3.45, 18.37], [-10.81, 0.95, 18.37], [-13.04, 0.0, 18.43], [-13.04, 4.41, 18.43], [-11.17, 2.2, 18.99], [-8.39, 6.61, 18.99], [-12.67, 2.2, 19.12], [-6.89, 6.61, 19.12], [-9.78, 0.0, 20.35], [-9.78, 4.41, 20.35], [-12.54, 6.61, 20.35], [-7.02, 2.2, 20.35], [-9.01, 6.61, 20.35], [-10.54, 2.2, 20.35], [-11.83, 7.88, 20.35], [-7.73, 0.94, 20.35], [-7.73, 3.47, 20.35], [-11.83, 5.34, 20.35], [-6.89, 6.61, 21.58], [-12.67, 2.2, 21.58], [-8.39, 6.61, 21.72], [-11.17, 2.2, 21.72], [-13.04, 0.0, 22.28], [-13.04, 4.41, 22.28], [-10.81, 3.45, 22.34], [-10.81, 0.95, 22.34], [-8.75, 5.36, 22.34], [-8.75, 7.86, 22.34], [-11.96, 5.36, 24.0], [-11.96, 7.86, 24.0], [-7.51, 3.45, 24.14], [-7.51, 0.95, 24.14], [-9.75, 0.01, 24.03], [-9.75, 4.4, 24.03], [-7.9, 2.2, 24.73], [-11.61, 6.61, 24.6], [-9.41, 2.2, 24.81], [-10.1, 6.61, 24.79], [-0.0, 8.82, 25.95], [-0.0, 4.41, 25.95], [-9.27, 6.61, 26.02], [-10.33, 2.2, 25.97], [-12.27, 6.61, 25.94], [-7.35, 2.21, 26.17], [-8.59, 7.89, 26.09], [-11.02, 0.92, 25.97], [-11.01, 3.49, 25.97], [-8.58, 5.34, 26.09], [-10.18, 6.61, 27.25], [-9.6, 2.2, 27.27], [-11.71, 6.61, 27.3], [-8.07, 2.2, 27.47], [-9.91, 8.81, 27.8], [-9.91, 4.42, 27.8], [-7.84, 3.44, 28.16], [-7.84, 0.96, 28.15], [-12.1, 5.4, 27.95], [-12.1, 7.82, 27.95], [-6.52, 8.81, 40.78], [-8.7, 6.61, 40.95], [-8.7, 6.6, 37.59], [-6.52, 8.81, 37.57], [-6.52, 8.81, 34.39], [-8.75, 6.61, 34.42], [-8.71, 6.62, 31.3], [-6.53, 0.01, 31.29], [-2.18, 8.81, 40.78], [-4.35, 6.61, 40.95], [-4.35, 6.6, 37.59], [-2.18, 8.81, 37.57], [-2.15, 8.77, 34.17], [-4.35, 6.61, 34.35], [-4.66, 6.62, 30.4], [-2.27, 8.7, 30.8], [-10.87, 8.81, 40.78], [-0.01, 6.61, 40.95], [-0.0, 6.6, 37.59], [-10.87, 8.81, 37.57], [-10.9, 0.05, 34.18], [-13.01, 6.61, 34.27], [-12.81, 6.62, 30.01], [-10.79, 0.13, 30.8], [-6.52, 4.4, 40.78], [-8.7, 2.2, 40.95], [-8.7, 2.19, 37.59], [-6.52, 4.4, 37.57], [-6.53, 4.41, 34.39], [-8.7, 2.2, 34.35], [-8.39, 2.21, 30.41], [-6.53, 4.42, 31.29], [-2.18, 4.4, 40.78], [-4.35, 2.2, 40.95], [-4.35, 2.19, 37.59], [-2.18, 4.4, 37.57], [-2.15, 4.45, 34.17], [-4.31, 2.2, 34.42], [-4.34, 2.21, 31.3], [-2.27, 4.54, 30.8], [-10.87, 4.4, 40.78], [-0.01, 2.2, 40.95], [-0.0, 2.19, 37.59], [-10.87, 4.4, 37.57], [-10.9, 4.36, 34.18], [-0.05, 2.2, 34.26], [-0.23, 2.21, 30.02], [-10.79, 4.29, 30.81]], "relaxed_positions_A": [[-2.04, 5.33, 7.05], [-2.04, 7.89, 7.05], [-4.48, 3.49, 7.06], [-4.48, 0.92, 7.06], [-6.52, 0.0, 7.38], [-6.52, 4.41, 7.38], [-4.73, 2.2, 7.62], [-1.79, 6.61, 7.62], [-6.3, 2.2, 7.8], [-0.22, 6.61, 7.8], [-3.26, 0.0, 8.85], [-3.26, 4.41, 8.85], [-5.99, 6.61, 9.09], [-0.53, 2.2, 9.09], [-2.46, 6.61, 9.0], [-4.06, 2.2, 9.0], [-5.3, 7.89, 9.09], [-1.22, 0.93, 9.09], [-1.22, 3.49, 9.09], [-5.3, 5.34, 9.09], [-0.36, 6.61, 10.27], [-6.16, 2.2, 10.27], [-1.88, 6.61, 10.39], [-4.64, 2.2, 10.39], [-6.52, 8.82, 11.01], [-6.52, 4.41, 11.01], [-4.29, 3.45, 11.02], [-4.29, 0.96, 11.02], [-2.22, 5.37, 11.02], [-2.22, 7.85, 11.02], [-5.49, 5.36, 12.72], [-5.49, 7.86, 12.72], [-1.03, 3.45, 12.72], [-1.03, 0.95, 12.72], [-3.26, 0.0, 12.77], [-3.26, 4.41, 12.77], [-1.39, 2.2, 13.33], [-5.13, 6.61, 13.33], [-2.89, 2.2, 13.47], [-3.63, 6.61, 13.47], [-6.52, 0.0, 14.7], [-6.52, 4.41, 14.7], [-2.76, 6.61, 14.7], [-3.76, 2.2, 14.7], [-5.75, 6.61, 14.7], [-0.77, 2.2, 14.7], [-2.05, 7.88, 14.7], [-4.47, 0.94, 14.7], [-4.47, 3.47, 14.7], [-2.05, 5.34, 14.7], [-3.63, 6.61, 15.93], [-2.89, 2.2, 15.93], [-5.13, 6.61, 16.07], [-1.39, 2.2, 16.07], [-3.26, 0.0, 16.63], [-3.26, 4.41, 16.63], [-1.03, 3.45, 16.68], [-1.03, 0.95, 16.68], [-5.49, 5.36, 16.68], [-5.49, 7.86, 16.68], [-2.23, 5.36, 18.37], [-2.23, 7.86, 18.37], [-4.29, 3.45, 18.37], [-4.29, 0.95, 18.37], [-6.52, 0.0, 18.43], [-6.52, 4.41, 18.43], [-4.65, 2.2, 18.99], [-1.87, 6.61, 18.99], [-6.15, 2.2, 19.12], [-0.37, 6.61, 19.12], [-3.26, 0.0, 20.35], [-3.26, 4.41, 20.35], [-6.02, 6.61, 20.35], [-0.5, 2.2, 20.35], [-2.49, 6.61, 20.35], [-4.03, 2.2, 20.35], [-5.31, 7.88, 20.35], [-1.21, 0.94, 20.35], [-1.21, 3.47, 20.35], [-5.31, 5.34, 20.35], [-0.37, 6.61, 21.58], [-6.15, 2.2, 21.58], [-1.87, 6.61, 21.72], [-4.65, 2.2, 21.72], [-6.52, 0.0, 22.28], [-6.52, 4.41, 22.28], [-4.29, 3.45, 22.34], [-4.29, 0.95, 22.34], [-2.23, 5.36, 22.34], [-2.23, 7.86, 22.34], [-5.51, 5.37, 24.08], [-5.51, 7.86, 24.08], [-1.09, 3.45, 23.96], [-1.09, 0.96, 23.96], [-3.3, 8.8, 24.06], [-3.3, 4.42, 24.06], [-1.42, 2.2, 24.57], [-5.16, 6.61, 24.69], [-2.94, 2.2, 24.76], [-3.62, 6.61, 24.79], [-6.52, 0.0, 26.3], [-6.52, 4.41, 26.3], [-2.71, 6.61, 25.96], [-3.77, 2.2, 26.0], [-5.69, 6.61, 26.11], [-0.77, 2.2, 25.91], [-2.02, 7.89, 25.94], [-4.47, 0.94, 26.06], [-4.47, 3.47, 26.06], [-2.01, 5.33, 25.94], [-3.44, 6.61, 27.24], [-2.86, 2.2, 27.22], [-4.96, 6.61, 27.44], [-1.33, 2.2, 27.27], [-3.14, 0.0, 27.8], [-3.14, 4.4, 27.8], [-0.94, 3.41, 27.91], [-0.94, 1.0, 27.91], [-5.21, 5.37, 28.09], [-5.21, 7.85, 28.1], [-8.56, 5.33, 7.05], [-8.56, 7.89, 7.05], [-11.0, 3.49, 7.06], [-11.0, 0.92, 7.06], [-0.0, 0.0, 7.38], [-13.04, 4.41, 7.38], [-11.25, 2.2, 7.62], [-8.31, 6.61, 7.62], [-12.82, 2.2, 7.8], [-6.74, 6.61, 7.8], [-9.78, 0.0, 8.85], [-9.78, 4.41, 8.85], [-12.51, 6.61, 9.09], [-7.05, 2.2, 9.09], [-8.98, 6.61, 9.0], [-10.58, 2.2, 9.0], [-11.82, 7.89, 9.09], [-7.74, 0.93, 9.09], [-7.74, 3.49, 9.09], [-11.82, 5.34, 9.09], [-6.88, 6.61, 10.27], [-12.68, 2.2, 10.27], [-8.4, 6.61, 10.39], [-11.16, 2.2, 10.39], [-0.0, 8.82, 11.01], [-13.04, 4.41, 11.01], [-10.81, 3.45, 11.02], [-10.81, 0.96, 11.02], [-8.74, 5.37, 11.02], [-8.74, 7.85, 11.02], [-12.01, 5.36, 12.72], [-12.01, 7.86, 12.72], [-7.55, 3.45, 12.72], [-7.55, 0.95, 12.72], [-9.78, 0.0, 12.77], [-9.78, 4.41, 12.77], [-7.91, 2.2, 13.33], [-11.65, 6.61, 13.33], [-9.41, 2.2, 13.47], [-10.15, 6.61, 13.47], [-13.04, 0.0, 14.7], [-13.04, 4.41, 14.7], [-9.28, 6.61, 14.7], [-10.28, 2.2, 14.7], [-12.27, 6.61, 14.7], [-7.29, 2.2, 14.7], [-8.57, 7.88, 14.7], [-10.99, 0.94, 14.7], [-10.99, 3.47, 14.7], [-8.57, 5.34, 14.7], [-10.15, 6.61, 15.93], [-9.41, 2.2, 15.93], [-11.65, 6.61, 16.07], [-7.91, 2.2, 16.07], [-9.78, 0.0, 16.63], [-9.78, 4.41, 16.63], [-7.55, 3.45, 16.68], [-7.55, 0.95, 16.68], [-12.01, 5.36, 16.68], [-12.01, 7.86, 16.68], [-8.75, 5.36, 18.37], [-8.75, 7.86, 18.37], [-10.81, 3.45, 18.37], [-10.81, 0.95, 18.37], [-13.04, 0.0, 18.43], [-13.04, 4.41, 18.43], [-11.17, 2.2, 18.99], [-8.39, 6.61, 18.99], [-12.67, 2.2, 19.12], [-6.89, 6.61, 19.12], [-9.78, 0.0, 20.35], [-9.78, 4.41, 20.35], [-12.54, 6.61, 20.35], [-7.02, 2.2, 20.35], [-9.01, 6.61, 20.35], [-10.54, 2.2, 20.35], [-11.83, 7.88, 20.35], [-7.73, 0.94, 20.35], [-7.73, 3.47, 20.35], [-11.83, 5.34, 20.35], [-6.89, 6.61, 21.58], [-12.67, 2.2, 21.58], [-8.39, 6.61, 21.72], [-11.17, 2.2, 21.72], [-13.04, 0.0, 22.28], [-13.04, 4.41, 22.28], [-10.81, 3.45, 22.34], [-10.81, 0.95, 22.34], [-8.75, 5.36, 22.34], [-8.75, 7.86, 22.34], [-11.95, 5.36, 23.96], [-11.95, 7.86, 23.96], [-7.53, 3.45, 24.08], [-7.53, 0.96, 24.08], [-9.74, 0.01, 24.06], [-9.74, 4.4, 24.06], [-7.88, 2.2, 24.69], [-11.61, 6.61, 24.57], [-9.41, 2.2, 24.79], [-10.1, 6.61, 24.76], [0.0, 8.82, 25.99], [0.0, 4.41, 25.99], [-9.27, 6.61, 26.0], [-10.33, 2.2, 25.96], [-12.26, 6.61, 25.91], [-7.34, 2.21, 26.11], [-8.57, 7.87, 26.06], [-11.02, 0.92, 25.94], [-11.02, 3.48, 25.94], [-8.57, 5.35, 26.06], [-10.17, 6.61, 27.22], [-9.6, 2.2, 27.24], [-11.71, 6.61, 27.28], [-8.07, 2.2, 27.44], [-9.9, 8.81, 27.81], [-9.9, 4.41, 27.81], [-7.83, 3.45, 28.09], [-7.83, 0.96, 28.09], [-12.1, 5.4, 27.91], [-12.11, 7.82, 27.91], [-6.53, 8.82, 40.47], [-8.71, 6.62, 40.64], [-8.7, 6.61, 37.28], [-6.53, 8.82, 37.27], [-6.53, 8.82, 34.15], [-8.73, 6.61, 34.17], [-8.7, 6.61, 31.19], [-6.53, 0.0, 31.02], [-2.18, 8.82, 40.47], [-4.36, 6.62, 40.64], [-4.36, 6.61, 37.28], [-2.19, 8.82, 37.27], [-2.16, 8.78, 34.04], [-4.35, 6.61, 34.04], [-4.57, 6.61, 30.55], [-2.24, 8.73, 30.76], [-10.88, 8.82, 40.47], [-0.01, 6.62, 40.64], [-0.01, 6.61, 37.28], [-10.88, 8.82, 37.27], [-10.91, 0.04, 34.04], [-13.03, 6.61, 33.91], [-12.84, 6.61, 29.99], [-10.83, 0.09, 30.76], [-6.53, 4.42, 40.47], [-8.71, 2.21, 40.64], [-8.7, 2.2, 37.28], [-6.53, 4.41, 37.27], [-6.53, 4.41, 34.15], [-8.71, 2.21, 34.04], [-8.51, 2.21, 30.6], [-6.53, 4.41, 31.02], [-2.18, 4.42, 40.47], [-4.36, 2.21, 40.64], [-4.36, 2.2, 37.28], [-2.19, 4.41, 37.27], [-2.16, 4.45, 34.04], [-4.33, 2.21, 34.17], [-4.37, 2.21, 31.18], [-2.24, 4.5, 30.76], [-10.88, 4.42, 40.47], [-0.01, 2.21, 40.64], [-0.01, 2.2, 37.28], [-10.88, 4.41, 37.27], [-10.91, 4.37, 34.04], [-0.04, 2.21, 33.91], [-0.22, 2.21, 30.0], [-10.83, 4.32, 30.77]], "largest_force_eV_per_A": 0.093}, "notes_on_the_results": {"warnings": ["NdSb has few states at its Fermi level, which its faces, strain or doping can therefore move, and it's calculated without spin–orbit coupling."]}, "run_times": ["structure search with the learned potential PET-MAD and D3 (288 atoms): 925 s on 16 vCPUs (AMD EPYC).", "r²SCAN+rVV10 potentials and edges of a bulk crystal in our DFT code (30 atoms): 10 s on 16 vCPUs (Intel Xeon).", "HSE06 band edges of a bulk crystal in our DFT code (30 atoms): 8 s on 60 vCPUs (AMD EPYC).", "r²SCAN+rVV10 relaxation of a slab in our DFT code, 3 runs (48 to 288 atoms): 65 to 3,033 s each on 16 vCPUs (Intel Xeon).", "r²SCAN+rVV10 single point of a slab in our DFT code, 2 runs (240 to 288 atoms): 227 to 493 s each on 60 vCPUs (Intel Xeon).", "r²SCAN+rVV10 single point of a slab in our DFT code (48 atoms): 42 s on 16 vCPUs (Intel Xeon)."]}